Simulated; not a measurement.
{"series": "Pairs of Ta on a site of Hf with a defect on a site of Hf in polar Hf0.5Zr0.5O2 with its cations ordered, at the charge -3", "what_changes": "the partner", "about": "These values are gathered from the members' own records, and the series may have further members that aren't given here. A pair of members is compared in the methods that have both. The methods disagree on it if two put it in opposite orders, each by more than any stated margin, and it's otherwise too close to tell if one is within that margin. Signs are counted likewise. A percentage is null where the mean size is within the margin. Agreement between methods doesn't show that they're right.", "quantities": [{"quantity": "the relaxation volume with the Fermi level tied to the valence band's edge, in Å³", "methods_and_checks": ["Plane-wave PAW DFT, from supercells' stresses, with each method on its own lattice. Against measurements, and as a share of their mean size, HSE06 missed the volumes of 12 dopants in Si, Ge, GaAs and diamond by 20% on average, the pressure shifts of 16 levels in Si, Ge, GaAs and InP by 19%, and the traceless dipoles of 6 defects in Si and diamond by 26%, with every clear sign right. Most of those levels' shifts are largely the band's own. No other host was checked, and so no oxide or nitride."], "members": [{"member": "Sr on a site of Hf", "note": "In the search this pair lay above its separated parts at every Fermi level, so it isn't bound, and would last only while they can't move.", "HSE06": 15.7, "DD-r²SCAN": 15.9, "r²SCAN": 15.9}, {"member": "a vacancy of Hf", "HSE06": 4.7, "DD-r²SCAN": 4.6, "r²SCAN": 4.6}], "agreement": {"margin": 0.7, "all methods": {"on_each_member's_sign": {"agree": 2, "disagree": 0}, "on_each_pair's_order": {"agree": 1, "disagree": 0}}, "DD-r²SCAN against HSE06": {"on_each_member's_sign": {"agree": 2, "disagree": 0}, "on_each_pair's_order": {"agree": 1, "disagree": 0}, "mean_difference": 0.05, "mean_absolute_difference_as_percent_of_the_mean_size": 1.5, "mean_absolute_difference_in_changes_between_members_as_percent_of_their_mean_size": 2.7}, "r²SCAN against HSE06": {"on_each_member's_sign": {"agree": 2, "disagree": 0}, "on_each_pair's_order": {"agree": 1, "disagree": 0}, "mean_difference": 0.05, "mean_absolute_difference_as_percent_of_the_mean_size": 1.5, "mean_absolute_difference_in_changes_between_members_as_percent_of_their_mean_size": 2.7}}}]}